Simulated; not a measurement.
{"property": "how strain changes a point defect's energies", "host": "β-Ga2O3", "formula": "Ga2O3", "defect": "Ca on a site of Ga paired with Zr on a site of Ga", "symbol": "Ca_Ga–Zr_Ga", "method": "Plane-wave PAW DFT, in a supercell of 170 sites with one k-point away from Γ, Gaussian smearing of 0.01 eV and no symmetry, at 0 K and without vibrations, dispersion or spin–orbit coupling. Each charge starts from its own lowest site, structure and spin, which a search of many sites, rebonded shapes and random moves had found in r²SCAN and HSE06, without strain and with an older build. HSE06 relaxed the atoms to 0.005 eV/Å without strain, and to 0.01 at each strain of the series. DD-r²SCAN, r²SCAN and HSEsol each moved the atoms again, without strain. Each method has its own lattice and elastic constants, and its cutoff's middle is 510 eV in HSE06, 570 eV in DD-r²SCAN, 570 eV in r²SCAN and 570 eV in HSEsol. DD-r²SCAN is a dielectric-dependent global hybrid on r²SCAN, whose 26.5% of exact exchange is the inverse of r²SCAN's optical permittivity. G₀W₀ gives only the slope of the host's gap, on r²SCAN's orbitals and lattice and among 4×2×2 k-points, and warned that its gap or screening isn't converged. Each relaxed cell was searched for lower electronic states, with an open shell's net spin held. A strained one starts from the unstrained structure and magnetic order, so another form may come lower under strain. Dipoles come from the stress less the perfect supercell's, averaged over the defect's own symmetry. Charged formation energies have Kumagai and Oba's correction, with r²SCAN's static permittivity and its slope in the strain. Their dipoles take the band edge's own slope, in place of the program's estimated offset.", "known_error": "Against measurements, and as a share of their mean size, HSE06 missed the volumes of 12 dopants in Si, Ge, GaAs and diamond by 20% on average, the pressure shifts of 16 levels in Si, Ge, GaAs and InP by 19%, and the traceless dipoles of 6 defects in Si and diamond by 26%, with every clear sign right. Most of those levels' shifts are largely the band's own. No other host was checked, and so no oxide or nitride.", "definitions": "Strain and stress are positive in tension. The conventional cell's a lies along x and its b in the plane of x and y, and tensors are listed as xx, yy, zz, yz, xz and xy. The elastic dipole is minus the formation energy's slope in the strain, with the atoms' chemical potentials fixed. The relaxation volume is that energy's slope in the pressure, where 1 Å³ is 6.24 meV/GPa. It's the crystal's change of volume at a fixed number of sites. An atom's listed neighbours are only its nearest, and may leave out bonds that are over about a tenth longer. A charged defect's values depend on where its electrons go, and have the Fermi level tied to the valence band's top unless they name the conduction band. Where a strain splits either edge, dipoles and slopes take its mean, while the series takes the highest valence state and the lowest conduction one. Under biaxial strain the crystal is a film on the named plane with a free face, and under uniaxial stress a bar along the named direction with free sides, both by linear elasticity. The values hold only for the printed form and its copies under the host's symmetry. Any form on an unlike site or along an unlike bond wasn't strained, though it can lie close in energy and have slopes of the other sign.", "notes": ["All the methods share a supercell and k-point that needn't have the host's symmetry. Where an unpaired electron has nearly equal orbitals to choose from, that can pick one or turn the dipole.", "r²SCAN has no value for the charge +1, since its spin was shared out differently.", "At a biaxial strain of -2% in HSE06, the charge +1 may have changed its form, as an atom moved 0.24 Å and its spin moved."], "host_crystal": {"space_group": "C2/m", "a_b_c_Å": {"HSE06": [12.279, 3.042, 5.808], "DD-r²SCAN": [12.163, 3.017, 5.77], "r²SCAN": [12.256, 3.04, 5.809], "HSEsol": [12.166, 3.019, 5.764]}, "β_in_HSE06_degrees": 103.8, "volume_per_atom_Å3": {"HSE06": 10.53, "DD-r²SCAN": 10.28, "r²SCAN": 10.51, "HSEsol": 10.28}, "bulk_modulus_GPa": {"HSE06": 181, "DD-r²SCAN": 197, "r²SCAN": 181, "HSEsol": 190}, "elastic_constants_in_HSE06_GPa": {"C11": 246, "C12": 127, "C13": 135, "C15": -19, "C22": 357, "C23": 81, "C25": 14, "C33": 358, "C35": 8, "C44": 52, "C46": 18, "C55": 76, "C66": 99}, "band_gap_eV": {"HSE06": 4.19, "DD-r²SCAN": 5.74, "r²SCAN": 3.02, "HSEsol": 4.31}, "gap_under_pressure_meV_per_GPa": {"HSE06": 46.3, "DD-r²SCAN": 44.7, "r²SCAN": 45.0, "HSEsol": 44.4, "G₀W₀": 53.8}, "dipole_to_add_per_unit_charge_for_the_conduction_band_in_HSE06_eV": [8.4, 7.8, 9.0, 0.0, -0.6, 0.0]}, "states": [{"charge": 1, "net_spin_μB": 1, "structure_in_HSE06": {"point_group_within_0.04_Å": "1", "in_words": "One Zr has 6 O at 1.96 to 2.18 Å, and lies on a site of Ga, which in the perfect crystal has 6 neighbours at a mean 2.00 Å. One Ca has 6 O at 2.15 to 2.31 Å, and lies on a site of Ga, which in the perfect crystal has 6 neighbours at a mean 2.00 Å. The host's other largest moves are O by 0.43 Å. The largest moments, in μB, are 0.79 on O.", "nearest_atoms_Å": ["Zr 0.00 1.58 0.00", "Ca 0.00 -1.58 0.00", "O 0.46 0.18 -1.30", "O 0.36 3.20 -1.17", "O -2.02 1.54 -0.34", "O -0.10 0.14 1.55", "O -2.11 -1.49 -0.38", "O 2.01 1.58 0.73", "O -0.13 3.16 1.49", "O -0.09 -3.24 1.53", "O 2.09 -1.52 0.83", "O 0.42 -3.38 -1.35"]}, "Bader_charges_and_volumes_in_HSE06": "Zr +2.73 e and 9.6 Å³; Ca +1.59 e and 10.5 Å³; the perfect host's Ga +2.01 e and 7.7 Å³; the perfect host's O -1.34 e and 12.4 Å³", "elastic_dipole_eV": {"HSE06": [22.7, 27.5, 24.7, -1.6, 2.9, -0.3], "DD-r²SCAN": [25.0, 30.3, 27.1, -1.7, 3.0, -0.4], "HSEsol": [19.2, 26.0, 22.0, -2.1, 2.9, 1.6]}, "relaxation_volume_Å3": {"HSE06": 21.9, "DD-r²SCAN": 22.1, "HSEsol": 18.5}, "relaxation_volume_with_the_Fermi_level_at_the_conduction_band_Å3": {"HSE06": 29.3, "DD-r²SCAN": 29.2, "HSEsol": 25.6}, "slopes_of_the_formation_energy": {"meV_per_%_of_biaxial_strain": {"(0 0 1)": {"HSE06": -356, "DD-r²SCAN": -387, "HSEsol": -316}}, "meV_per_%_of_strain_under_uniaxial_stress": {"[1 0 0]": {"HSE06": -77, "DD-r²SCAN": -85, "HSEsol": -56}}}}, {"charge": 0, "net_spin_μB": 0, "structure_in_HSE06": {"point_group_within_0.1_Å": "1", "in_words": "One Zr has 6 O at 1.95 to 2.18 Å, and lies on a site of Ga, which in the perfect crystal has 6 neighbours at a mean 2.00 Å. One Ca has 6 O at 2.16 to 2.36 Å and 1 Ga at 3.02 Å, and lies on a site of Ga, which in the perfect crystal has 6 neighbours at a mean 2.00 Å. The host's other largest moves are O by 0.35 Å.", "nearest_atoms_Å": ["Zr 0.00 1.58 0.01", "Ca 0.00 -1.58 -0.01", "O 0.46 0.20 -1.29", "O 0.35 3.21 -1.16", "O -2.03 1.55 -0.33", "O -0.10 0.16 1.57", "O 2.01 1.60 0.74", "O -2.13 -1.47 -0.35", "O 0.50 -3.30 -1.23", "O -0.13 3.17 1.50", "O -0.09 -3.21 1.56", "O 2.09 -1.48 0.86", "Ga 0.04 -4.60 0.06"]}, "Bader_charges_and_volumes_in_HSE06": "Zr +2.72 e and 9.6 Å³; Ca +1.58 e and 10.3 Å³", "elastic_dipole_eV": {"HSE06": [22.4, 26.4, 23.0, -0.1, 1.4, -0.2], "DD-r²SCAN": [24.2, 29.0, 25.3, -0.2, 1.2, -0.3], "r²SCAN": [22.3, 26.5, 23.0, -0.1, 1.0, -0.2], "HSEsol": [22.6, 27.0, 23.7, -0.1, 1.0, -0.2]}, "relaxation_volume_Å3": {"HSE06": 21.0, "DD-r²SCAN": 21.0, "r²SCAN": 21.0, "HSEsol": 20.4}, "slopes_of_the_formation_energy": {"meV_per_%_of_biaxial_strain": {"(0 0 1)": {"HSE06": -350, "DD-r²SCAN": -375, "r²SCAN": -345, "HSEsol": -346}}, "meV_per_%_of_strain_under_uniaxial_stress": {"[1 0 0]": {"HSE06": -77, "DD-r²SCAN": -81, "r²SCAN": -74, "HSEsol": -75}}}}], "levels": [{"transition": "(+1/0)", "above_the_valence_band_eV": {"HSE06": 0.5, "DD-r²SCAN": 1.25, "HSEsol": 0.46}, "growth_of_its_distance_from_the_valence_band_meV_per_GPa": {"HSE06": -5, "DD-r²SCAN": -6, "HSEsol": 12}, "growth_of_its_distance_from_the_conduction_band_meV_per_GPa": {"HSE06": 51, "DD-r²SCAN": 51, "HSEsol": 33}}], "agreement_of_the_methods": "Each of the defect's volumes and slopes has 3 to 4 methods. Of the 9 that aren't close to zero, they differ on the sign of 1 (the shift of (+1/0) from the valence band), and their range is a median 16% of the largest size. They differ on the order of the charges' volumes.", "series_in_HSE06": {"hydrostatic_pressure": {"volume_change_%": [-1.5, 0.0, 1.5], "pressure_GPa": [2.8, 0.0, -2.63], "band_gap_eV": [4.316, 4.19, 4.065], "charge_+1": {"change_in_formation_energy_meV": [355, 0, -368], "the_same_at_the_conduction_band_meV": [481, 0, -493], "mean_distance_from_Zr_to_its_6_nearest_O_Å": [2.075, 2.081, 2.088], "mean_distance_from_Ca_to_its_6_nearest_O_Å": [2.247, 2.248, 2.259]}, "charge_0": {"change_in_formation_energy_meV": [359, 0, -353], "mean_distance_from_Zr_to_its_6_nearest_O_Å": [2.074, 2.081, 2.087], "mean_distance_from_Ca_to_its_6_nearest_O_Å": [2.232, 2.243, 2.255]}, "(+1/0)_above_the_valence_band_eV": [0.501, 0.497, 0.512]}, "biaxial_strain_on_(0 0 1)": {"strain_%": [-2.0, -1.0, 0.0, 1.0, 2.0], "stress_GPa": [-7.17, -3.62, 0.0, 3.62, 7.17], "volume_change_per_unit_strain": 1.39, "band_gap_eV": [4.386, 4.293, 4.19, 4.038, 3.861], "rise_of_the_valence_top_beyond_its_mean_slope_meV": [-2, -1, 0, 41, 98], "charge_+1": {"change_in_formation_energy_meV": [647, 347, 0, -314, -617], "the_same_at_the_conduction_band_meV": [843, 450, 0, -466, -946], "mean_distance_from_Zr_to_its_6_nearest_O_Å": [2.071, 2.076, 2.081, 2.087, 2.093], "mean_distance_from_Ca_to_its_6_nearest_O_Å": [2.238, 2.239, 2.248, 2.259, 2.271]}, "charge_0": {"change_in_formation_energy_meV": [679, 346, 0, -352, -706], "mean_distance_from_Zr_to_its_6_nearest_O_Å": [2.07, 2.075, 2.081, 2.086, 2.092], "mean_distance_from_Ca_to_its_6_nearest_O_Å": [2.221, 2.232, 2.243, 2.255, 2.267]}, "(+1/0)_above_the_valence_band_eV": [0.529, 0.496, 0.497, 0.459, 0.407]}, "uniaxial_stress_along_[1 0 0]": {"strain_%": [-1.0, 0.0, 1.0], "stress_GPa": [-1.6, 0.0, 1.59], "volume_change_per_unit_strain": 0.39, "band_gap_eV": [4.221, 4.19, 4.157], "charge_+1": {"change_in_formation_energy_meV": [76, 0, -73], "the_same_at_the_conduction_band_meV": [107, 0, -106], "mean_distance_from_Zr_to_its_6_nearest_O_Å": [2.08, 2.081, 2.083], "mean_distance_from_Ca_to_its_6_nearest_O_Å": [2.246, 2.248, 2.25]}, "charge_0": {"change_in_formation_energy_meV": [77, 0, -76], "mean_distance_from_Zr_to_its_6_nearest_O_Å": [2.079, 2.081, 2.082], "mean_distance_from_Ca_to_its_6_nearest_O_Å": [2.241, 2.243, 2.245]}, "(+1/0)_above_the_valence_band_eV": [0.497, 0.497, 0.494]}}, "run_times": ["HSE06 relaxation and search for lower states of the perfect supercell, in the DFT code (170 atoms): 29 s on one H200.", "HSE06 relaxation and search for lower states, in the DFT code, 3 runs (170 atoms): 31 to 49 s each on one H100.", "HSE06 relaxations and searches for lower states under strain of the perfect supercell, in the DFT code, 2 runs (170 atoms): 53 to 57 s each on one H200.", "HSE06 relaxations and searches for lower states under strain of the perfect supercell, in the DFT code (170 atoms): 91 s on one H100.", "HSE06 relaxations and searches for lower states under strain, in the DFT code, 2 runs (170 atoms): 194 to 306 s each on one H100.", "DD-r²SCAN relaxation and search for lower states of the perfect supercell, in the DFT code (170 atoms): 42 s on one H200.", "DD-r²SCAN relaxation and search for lower states, in the DFT code, 2 runs (170 atoms): 43 to 63 s each on one H100.", "r²SCAN relaxation and search for lower states of the perfect supercell, in the DFT code (170 atoms): 139 s on 8 vCPUs (AMD EPYC).", "r²SCAN relaxation and search for lower states, in the DFT code, 2 runs (170 atoms): 307 to 705 s each on 8 vCPUs (AMD EPYC 9755).", "HSEsol relaxation and search for lower states of the perfect supercell, in the DFT code (170 atoms): 41 s on one H100.", "HSEsol relaxation and search for lower states, in the DFT code, 2 runs (170 atoms): 45 to 74 s each on one H100."]}